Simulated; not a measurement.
{"formula": "K8P2S", "space_group": "Immm", "property": "effective masses", "method": {"name": "r²SCAN+rVV10 without spin–orbit coupling or phonons, as the bare bands' conductivity masses, averaged over each edge's carriers at 300 K", "program": "The DFT code and BoltzTraP2 26.3.1", "known_error": "We have no test on bands as narrow as its holes', whose masses depend strongly on the functional, and whose real carriers often hop as small polarons, while in our tests the electrons' masses of 12 semiconductors were 8% off HSE06's."}, "notes": ["A carrier's mass is the harmonic mean over directions.", "The distance to the next band is the least at one k-point, among the states within 0.1 eV of the edge.", "Coordinates of k are in the reciprocal axes of the conventional cell."], "caution": "The crystal's structure or ground state is in some doubt; see the notes after the results.", "structure": {"cell": {"a": 5.459, "b": 7.61, "c": 16.566}, "sites": [["K", "4g", 0, 0.2705, 0], ["K", "4i", 0, 0, 0.1913], ["K", "8l", 0, 0.239, 0.3523], ["P", "4j", 0.5, 0, 0.3219], ["S", "2b", 0, 0.5, 0.5]], "relaxed_in": "r²SCAN+rVV10", "starting_structure": "a guess, made by putting other elements into a known structure and scaling its cell"}, "values": {"electron_mass_mₑ": 0.26, "electron_masses_by_direction_mₑ": {"along a": 0.26, "along c": 0.26, "along b": 0.28}, "electron_density_of_states_mass_mₑ": 0.25, "effective_density_of_conduction_states_at_300_K_per_cm3": 3.2e+18, "conduction_bottom_at": "Γ", "distance_to_the_next_conduction_band_eV": 1.04, "hole_mass_mₑ": 4.5, "hole_masses_by_direction_mₑ": {"along a": 3.6, "along c": 4.8, "along b": 5.6}, "hole_density_of_states_mass_mₑ": 6.1, "effective_density_of_valence_states_at_300_K_per_cm3": 3.8e+20, "valence_top_at": "near k = (0.33, 0, 1)", "distance_to_the_next_valence_band_eV": 0.0}, "ground_state": {"method": "r²SCAN+rVV10", "program": "dft", "energy_above_hull_meV_per_atom": 21, "magnetic_order": "none"}, "notes_on_the_results": {"notes": ["The remaining notes are on the crystal's structure and ground state.", "At its size, the gap in r²SCAN+rVV10 is typically 20 to 40% too narrow, by our tests, and can be under half the real one."]}, "run_times": {"this_property": ["r²SCAN+rVV10 single point with band energies, 2 runs (11 atoms, 24 k-points): 10 s (bands at 1 k-point) and 14 s (bands at 34 k-points) on 4 vCPUs (Intel Xeon).", "r²SCAN+rVV10 single point with band energies, 5 runs (11 atoms, 24 k-points): from 8 s (bands at 67 k-points) to 25 s (bands at 320 k-points) on 16 vCPUs (Intel Xeon), summing to 70 s.", "BoltzTraP2, band interpolation and Boltzmann transport (11 atoms, 5 bands, 508 irreducible k-points): 9 s on 4 vCPUs (AMD EPYC).", "Together these used 21 vCPU-minutes."]}}